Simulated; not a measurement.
{"formula": "Ti5VMn6", "space_group": "Immm", "property": "plasma frequency and Fermi velocity", "method": {"name": "r²SCAN", "program": "The DFT code and BoltzTraP2 26.3.1", "known_error": "In our tests on 28 metals, its plasma frequencies missed the measured ones by 13% in the median and were mostly too high, most of all in the magnets Fe and FeSn, at 1.7 and 2.6 times the measured."}, "notes": ["BoltzTraP2 interpolated the bands from 1455 irreducible k-points. The sums over the Fermi surface are at 300 K, without spin–orbit coupling. The plasma frequency is Drude's, unscreened. All electrons are taken to have one mean free path λ, which isn't calculated. Correlations that make electrons heavier are left out.", "These are the figures of the magnetic order that is given, and can change much with that order.", "The remaining notes are on the crystal's structure and ground state.", "A non-collinear magnetic order, of which none was calculated, may be lower.", "r²SCAN can give a metal moments that are too large, or that the real one lacks, and can choose the wrong order."], "structure": {"cell": {"a": 4.24, "b": 6.05, "c": 12.826}, "sites": [["Ti", "2a", 0, 0, 0], ["Ti", "4i", 0, 0, 0.3293], ["Ti", "4j", 0.5, 0, 0.1676], ["V", "2d", 0.5, 0, 0.5], ["Mn", "4h", 0, 0.241, 0.5], ["Mn", "8l", 0, 0.2534, 0.163]], "relaxed_in": "r²SCAN", "starting_structure": "a guess, made by putting other elements into another crystal's structure, and relaxing or resizing it with learned potentials"}, "values": {"plasma_frequency_eV": 4.32, "rms_fermi_velocity_1e5_m_per_s": 3.41, "resistivity_times_mean_free_path_1e-16_ohm_m2": 10.0, "lowest_plasma_frequency_eV": 4.0, "highest_plasma_frequency_eV": 4.7, "resistivity_times_mean_free_path_along_best_axis_1e-16_ohm_m2": 7.94, "resistivity_times_mean_free_path_along_worst_axis_1e-16_ohm_m2": 12.3, "spin_polarisation_of_current_percent": -22}, "ground_state": {"method": "r²SCAN", "program": "dft", "energy_above_hull_meV_per_atom": 6, "magnetic_order": "ferrimagnetic"}, "notes_on_the_results": {"notes": ["The plasma frequency is 4.70 eV along b, 4.23 along a and 4.00 along c, with a root mean square of 4.32.", "The resistivity times λ is 7.94 × 10⁻¹⁶ Ω m² along b, 10.8 along a and 12.3 along c, with a harmonic mean of 10.0.", "The mean plasma frequency is 2.70 eV for the majority spin and 3.37 eV for the minority spin, which add in squares. In these sums the two spins have 0.13 and 0.71 states per eV and atom, with root-mean-square velocities of 5.35 and 2.90 × 10⁵ m/s. With one relaxation time, the current's spin polarisation is 22%, in favour of the minority spin."]}, "run_times": {"this_property": ["r²SCAN single point with band energies, 10 runs (12 atoms, 540 k-points, spin-polarised): from 23 s (bands at 93 k-points) to 55 s (bands at 320 k-points) on 16 vCPUs (AMD EPYC), summing to 6.6 min.", "BoltzTraP2, band interpolation and Boltzmann transport, 4 runs (12 atoms, 23 bands): from 14 s (560 irreducible k-points) to 30 s (1,455 irreducible k-points) on 4 vCPUs (AMD EPYC), summing to 75 s.", "Together these used 1.8 vCPU-hours."]}}